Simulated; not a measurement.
{"formula": "Ba3Ge6O12N2", "space_group": "P-3", "property": "orbital make-up of the electronic states", "method": {"name": "r²SCAN, with Löwdin's projections of the states", "program": "our DFT code", "known_error": "In our tests on 61 crystals, our DFT code and VASP agreed within 0.05 eV on a centre and 1 point on a share nine times in ten, but another choice of orbitals often changes a share by 10 to 60% of itself, and typically moves a centre by 0.1 eV, or by 0.3 for an early metal's d and 0.7 for a metal's p."}, "notes": ["Our DFT code projects the states on free atoms' orbitals, made orthogonal by Löwdin's method, and our own script averages over energy, so counts and shares are approximate.", "A shell's centre is the mean energy of the middle 80% of its filled states, over all its element's atoms, and its marks are the means around their 10% and 90% points. Its count includes its share of the bonds, so a formally empty shell has one too.", "What a shell has below the lowest energy that is counted, as in the 2s bands of N, O and F, is left out, so its count can be short.", "Energies are from the valence-band top, and states are counted down to −12 eV, or −17 for Ba 5p and Ge 4s. A shell may have gaps between its marks, so its centre is a mean and needn't be a level. Weight in a distant band can pull a mark far out, and the centre too.", "The shares of the highest filled and the lowest empty state are means over any states that are degenerate with them. Those within 0.3 eV can differ, since a flatter band nearby can outweigh that state.", "The empty d shell of Ba is projected on for the shares, and not for the counts.", "The d shell of Ba is wide enough to take in part of the neighbours' states, so its weight in the filled states can be too high.", "These states are calculated without spin–orbit coupling, which would split Ba 5p.", "The remaining notes are on the crystal's structure and ground state.", "The gap in r²SCAN is typically 20 to 30% too narrow, by our tests."], "caution": "Some of these results are doubtful; see the notes after them.", "values": {"filled_shells": {"Ba 5p": {"electrons_per_atom": 5.9, "centre_eV": -10.21, "lower_mark_eV": -10.4, "upper_mark_eV": -9.9}, "Ge 4s": {"electrons_per_atom": 0.6, "centre_eV": -7.26, "lower_mark_eV": -11.4, "upper_mark_eV": -4.1}, "Ge 4p": {"electrons_per_atom": 1.0, "centre_eV": -3.98, "lower_mark_eV": -6.7, "upper_mark_eV": -1.7}, "O 2p": {"electrons_per_atom": 5.1, "centre_eV": -2.07, "lower_mark_eV": -5.6, "upper_mark_eV": -0.5}, "N 2p": {"electrons_per_atom": 4.5, "centre_eV": -2.82, "lower_mark_eV": -7.2, "upper_mark_eV": -0.3}}, "shares_within_0.3_eV_of_the_valence_band_top_percent": {"O 2p": 65, "N 2p": 30, "Ba 5d": 2, "Ge 4p": 1, "the rest": 3}, "shares_within_0.3_eV_of_the_conduction_band_bottom_percent": {"Ge 4s": 21, "O 2p": 15, "Ba 5d": 3, "Ge 4p": 2, "N 2p": 1, "the rest": 59}, "shares_of_the_highest_filled_state_percent": {"O 2p": 72, "N 2p": 25, "the rest": 3}, "shares_of_the_lowest_empty_state_percent": {"Ge 4s": 20, "O 2p": 12, "Ba 5d": 2, "Ge 4p": 1, "the rest": 64}}, "structure": {"cell": {"a": 7.774, "c": 6.648}, "sites": [["Ba", "1a", 0, 0, 0], ["Ba", "2d", "1/3", "2/3", 0.1062], ["Ge", "6g", 0.1624, 0.4035, 0.6176], ["O", "6g", 0.0218, 0.3168, 0.3913], ["O", "6g", 0.0469, 0.3571, 0.8454], ["N", "2d", "1/3", "2/3", 0.5621]], "relaxed_in": "r²SCAN", "starting_structure": "a guess, made by putting other elements into another crystal's structure, and relaxing or resizing it with learned potentials"}, "ground_state": {"method": "r²SCAN", "program": "our DFT code", "energy_above_hull_meV_per_atom": 0, "magnetic_order": "none"}, "notes_on_the_results": {"notes": ["The highest energy at which Ba 5p holds most of the states is −10.03 eV, and the next band begins 1.25 eV above that.", "The rest of the states lies in shells that aren't named, such as most elements' outer s, or in no orbital, as between the atoms. At the conduction-band bottom it is so large that the named shells are a poor description. Most metals' empty p shells aren't projected on, so their neighbours' counts and shares take in part of that weight."]}, "run_times": {"this_property": ["Our DFT code, r²SCAN single point with density of states, 2 runs (23 atoms, 4×4×4 k-mesh, 9×9×9 k-mesh for the density of states): 38 to 40 s each on 16 vCPUs (AMD EPYC).", "Of these, the runs added for the analysis of the shells (methods run: r²SCAN) used 10 vCPU-minutes.", "Of these, the runs added for the analysis of the band edges (methods run: r²SCAN) used 11 vCPU-minutes.", "A calculation may also rest on runs that weren't added for it."]}}